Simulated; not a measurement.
{"property": "local vibrational modes of a defect", "host": "3C-SiC", "formula": "SiC", "defect": "C on a site of Si paired with an interstitial H", "symbol": "C_Si–H_i", "charge": "+1", "space_group_of_the_host": "F-43m", "series": ["Local modes of an interstitial H paired with another defect, in 3C-SiC", "Local modes of C_Si–H_i in 3C-SiC, by charge", "Local modes of C_Si–H_i(+1) across hosts"], "method": "Every value is calculated by DFT, and not measured, in the plane-wave PAW program VASP 6.6.1, and is in the meta-GGA r²SCAN unless it's under another method's name. The cell has 216 sites, on the lattice of r²SCAN in our DFT code, with one mean-value k-point, a cutoff of 500 eV and the PAW files C_GW_new, H_GW and Si. Its charge has a uniform background, and its forces no correction for that. Each run began with a rough one in PBEsol, from neutral atoms, whose mismatch in charge can set off a BRMIX warning there. The form and spin that it starts from were the lowest at this charge in HSE06, in a search of many sites, shapes and spins in our DFT code, on an earlier build, in which this charge is stable for some Fermi levels. That leaves out states whose carrier spreads into the host's bands. Such a search misses a lower form in about 4% of cases. r²SCAN relaxed that start, and moved each light atom (H#1 and C#2) by ±0.02 Å along three axes. The other force constants began as the perfect supercell's in r²SCAN, with guessed springs for new bonds. Those that a local mode needs were then calculated, by further moves along it, until at least 95% of it lay along calculated moves. That analysis is by our own code. To compare methods, r²SCAN, the screened hybrid HSE06 and the GGAs PBEsol and RPBE were each set to relax the defect in a cell of 90 sites with one k-point, and to move it there along the highest of those modes, up to three (only the highest of a degenerate set), allowing for a small change in their shape. All keep that one lattice. Each method's own would change its values. A stretch's anharmonic levels solve Schrödinger's equation on r²SCAN's curve along that mode alone. That leaves out its coupling to bends, rotation and the neighbours' own motion, which matters most for H between two atoms or in a strong hydrogen bond. There is no dispersion term, spin–orbit coupling, temperature or zero-point expansion of the lattice.", "lab_check": "For modes of H, r²SCAN passed a check against 43 measured lines, mostly stretches, in Si, Ge, III–V and II–VI compounds and oxides. Taking the anharmonic fundamental where one is given, it was 3.3% off on average and 12% at worst, and its changes between defects in one host were 15% off, with the right sign in all 61 that were over 3%. Ten of those stretches have only a harmonic value, which was 5% too high on average. With the same anharmonic shifts, HSE06 was about 4% off (mostly too high), PBEsol 6% (mostly too low) and RPBE 3%. For modes of heavier atoms, r²SCAN passed a check against 45 measured lines in semiconductors, with none in an oxide. It found no mode for one. Its harmonic values of the rest were 2.0% off on average and 9% at worst, and its changes between defects in one host were 8% off, with the right sign in 269 of the 270 that were over 3%. HSE06 was about 2% off, and PBEsol and RPBE 3 to 4% too low. Over both H and heavier atoms, 45 isotope shifts were 4.6% off. Most of the measured lines were read in abstracts, reviews and tables, and no mode in a gap of the host's bands was among them.", "known_error": "Most defects' modes in such crystals differ by under 3% between this cell and a smaller one. But among those for which the smaller was given up, as here, they differed by up to 15%, and no cell larger than this one was tried. Harder PAW files at 950 eV changed 115 defects' modes by 0.5% on average and 7% at most. Moving every atom changed three defects' by at most 0.2%. A mode near a band's edge can count as local in one cell and not in another, and one can be missed if it's weakly localised, above all in a gap, or if it lies mostly on a displaced neighbour. Under 1,000 cm⁻¹ HSE06's values, which come from its forces, are now and then rough. ", "definitions": "A local mode here lies outside the perfect crystal's phonon bands (over 1% above their top, or in a gap and 2.5% clear of them), and has at least 30% of its kinetic energy on the light atoms and their neighbours. The defect's other atoms may have modes of their own, which are given apart, and only where they were calculated and lie over 2% above the bands. The point group is that of the atoms within about 3 Å of the defect, to 0.05 Å. Modes that it makes degenerate are given as one, at their mean, since the cell's shape and its k-points can split them, and can lower the point group too. Wavenumbers are harmonic unless they're called anharmonic, and are for each element's commonest isotope. Whether a mode shows in infrared absorption or Raman scattering isn't calculated. A light atom's force constants and own wavenumbers are with every other atom held, along its three principal axes, and aren't lines of a spectrum. Its quartiles are those of the wavenumbers among which its kinetic energy along that axis is shared once all atoms move. Inside the host's bands these are rough, since they rest mostly on the perfect crystal's force constants, and are no sharp lines. A small v is a vacancy.", "notes": ["A smaller cell, of 90 sites, was tried first and given up. A light atom's bond came out 0.7% off the search's."], "structure_in_r²SCAN": {"shape": "One H lies between the sites, with 1 C at 1.09 Å. One C lies 0.53 Å from a 4-fold site of Si, with 3 C at 1.54 Å and 1 H at 1.59 Å. Those two atoms are 1.59 Å apart.", "point_group": "C3v", "atoms_Å": {"H#1": "0.000 0.000 0.000", "C#2": "0.919 0.919 -0.919", "C#3": "-0.630 -0.629 0.629", "C#4": "1.613 1.613 0.267", "C#5": "-0.268 1.613 -1.613", "C#6": "1.613 -0.267 -1.613", "Si#7": "-1.617 0.585 1.616", "Si#8": "0.585 -1.617 1.616", "Si#9": "-1.617 -1.616 -0.585"}, "largest_force_left_eV/Å": 0.001}, "electrons_in_r²SCAN": {"net_spin_μB": 0, "least_gap_within_one_spin_at_the_k_point_eV": 1.49, "energies_of_other_net_spins_above_it_unrelaxed_with_90_sites_and_one_k_point_eV": {"2 μB": 1.77}}, "top_of_the_host's_phonon_bands_in_r²SCAN": "965 cm⁻¹, from the force constants of a perfect cell of 216 sites. Those lack the long-range field of the longest longitudinal optical waves, which may lie higher, or in a gap. Without that field a gap among the optical bands can also close, and a mode in it then isn't listed.", "local_modes": [{"r²SCAN_wavenumber_cm⁻¹": 2970, "degeneracy": 1, "lies": "208% above the host's phonon bands", "motion": "It mainly stretches C#3–H#1.", "shares_of_its_kinetic_energy": {"H#1": 0.93, "C#3": 0.06}, "moves_for_a_longest_of_1": {"H#1": "0.58 0.58 -0.58", "C#3": "-0.04 -0.04 0.04"}, "changes_of_bonds_with_those_moves": {"H#1–C#3": 1.08, "H#1–C#2": -0.99}, "direction_of_H#1's_move": "0° from a ⟨111⟩ direction", "isotopes_in_r²SCAN": [{"change": "D in place of H at H#1", "wavenumber_cm⁻¹": 2173, "shift_cm⁻¹": -796.7, "ratio_of_H's_to_D's": 1.367}, {"change": "¹³C in place of ¹²C at C#3", "wavenumber_cm⁻¹": 2963, "shift_cm⁻¹": -7.4}], "anharmonic_in_r²SCAN": {"fundamental_cm⁻¹": 2803, "change_from_the_harmonic_%": -5.6, "first_overtone_cm⁻¹": 5453, "fundamental_with_D_cm⁻¹": 2083, "ratio_of_H's_to_D's": 1.346, "change_in_C#3–H#1_in_Å_and_energy_in_eV": ["-0.281 2.263", "-0.140 0.405", "0.000 0.000", "0.140 0.222", "0.281 0.674", "0.421 1.204", "0.562 1.876"], "notes": ["Of the terms that are left out, the neighbours' giving way to its mean pull would by itself lower it by roughly 2%."]}, "by_method_with_90_sites_and_one_k_point_cm⁻¹": {"r²SCAN": 2988, "HSE06": 3109, "PBEsol": 2913, "RPBE": 2950}, "methods'_range_as_%_of_their_mean": 6.6}, {"r²SCAN_wavenumber_cm⁻¹": 999, "degeneracy": 2, "split_in_this_cell_into_cm⁻¹": [1000, 999], "lies": "4% above the host's phonon bands, but so near them that the longest longitudinal optical waves, which the cell lacks, may reach it", "shares_of_its_kinetic_energy": {"C#2": 0.35, "C#4": 0.08, "C#5": 0.08, "C#6": 0.08, "C#3": 0.07, "H#1": 0.06}, "isotopes_in_r²SCAN": [{"change": "D in place of H at H#1", "wavenumber_cm⁻¹": 992, "shift_cm⁻¹": -7.6, "ratio_of_H's_to_D's": 1.008}, {"change": "¹³C in place of ¹²C at C#2", "wavenumber_cm⁻¹": 987, "shift_cm⁻¹": -12.1}], "by_method_with_90_sites_and_one_k_point_cm⁻¹": {"r²SCAN": 1002, "HSE06": 1032, "PBEsol": 1009, "RPBE": 1001}, "methods'_range_as_%_of_their_mean": 3.0}, {"r²SCAN_wavenumber_cm⁻¹": 671, "degeneracy": 1, "lies": "in the gap between the host's phonon bands, from 644 to 743 cm⁻¹", "motion": "It's mostly a motion of other atoms, with under a tenth of its kinetic energy on H#1 and C#2.", "shares_of_its_kinetic_energy": {"C#4": 0.29, "C#6": 0.29, "C#5": 0.28}, "moves_for_a_longest_of_1": {"C#4": "-0.72 0.69 0.00", "C#5": "0.00 -0.71 -0.70", "C#6": "0.72 0.00 0.69"}, "by_method_with_90_sites_and_one_k_point_cm⁻¹": {"r²SCAN": 670, "HSE06": 675, "PBEsol": 657, "RPBE": 666}, "methods'_range_as_%_of_their_mean": 2.7}, {"r²SCAN_wavenumber_cm⁻¹": 663, "degeneracy": 1, "lies": "in the gap between the host's phonon bands, from 644 to 743 cm⁻¹", "motion": "It's mostly a motion of other atoms, with under a tenth of its kinetic energy on H#1 and C#2.", "shares_of_its_kinetic_energy": {"C#3": 0.47, "Si#9": 0.07, "Si#7": 0.06, "Si#8": 0.06, "C#2": 0.05, "H#1": 0.04}, "moves_for_a_longest_of_1": {"H#1": "-0.59 -0.57 0.55", "C#2": "0.19 0.19 -0.19", "C#3": "-0.58 -0.58 0.57", "C#4": "-0.10 -0.10 -0.08", "C#5": "0.09 -0.09 0.08", "C#6": "-0.10 0.08 0.10", "Si#7": "0.17 -0.03 -0.17", "Si#8": "-0.03 0.17 -0.17", "Si#9": "0.17 0.17 0.03"}, "changes_of_bonds_with_those_moves": {"C#2–C#6": -0.17, "C#2–C#5": -0.17, "C#2–C#4": -0.18, "H#1–C#2": 1.32}, "isotopes_in_r²SCAN": [{"change": "D in place of H at H#1", "no_value": "It then mixes with other modes, or no longer counts as local."}, {"change": "¹³C in place of ¹²C at C#2", "wavenumber_cm⁻¹": 662, "shift_cm⁻¹": -1.1}, {"change": "¹³C in place of ¹²C at C#3", "no_value": "It then mixes with other modes, or no longer counts as local."}]}], "light_atoms_in_r²SCAN": [{"atom": "H#1", "neighbours_Å": {"C#3": 1.09}, "principal_axes": [{"axis": "-0.58 -0.58 0.58", "force_constant_eV/Å²": 30.6, "own_wavenumber_cm⁻¹": 2873, "quartiles_cm⁻¹": [2970, 2970, 2970]}, {"axis": "0.18 0.60 0.78", "force_constant_eV/Å²": 2.18, "own_wavenumber_cm⁻¹": 766, "quartiles_cm⁻¹": [730, 760, 820]}, {"axis": "-0.80 0.55 -0.24", "force_constant_eV/Å²": 2.16, "own_wavenumber_cm⁻¹": 763, "quartiles_cm⁻¹": [730, 760, 810]}], "harmonic_zero_point_energy_saved_by_D_meV": 78}, {"atom": "C#2", "neighbours_Å": {"C#6": 1.54, "C#5": 1.54, "C#4": 1.54, "H#1": 1.592}, "principal_axes": [{"axis": "0.77 -0.61 0.16", "force_constant_eV/Å²": 28.1, "own_wavenumber_cm⁻¹": 799, "quartiles_cm⁻¹": [550, 890, 1000]}, {"axis": "0.26 0.54 0.80", "force_constant_eV/Å²": 28.1, "own_wavenumber_cm⁻¹": 799, "quartiles_cm⁻¹": [520, 890, 1000]}, {"axis": "0.58 0.58 -0.58", "force_constant_eV/Å²": 18.8, "own_wavenumber_cm⁻¹": 653, "quartiles_cm⁻¹": [570, 610, 740]}]}], "bonds_by_method_with_90_sites_and_one_k_point_Å": {"H#1–C#3": {"r²SCAN": 1.089, "HSE06": 1.083, "PBEsol": 1.102, "RPBE": 1.094}, "mean from C#2 to C#6, C#5 and C#4": {"r²SCAN": 1.54, "HSE06": 1.532, "PBEsol": 1.531, "RPBE": 1.538}}, "host_crystal": {"primitive_cell_Å": ["2.1783 -2.1783 0.0000", "-2.1783 0.0000 -2.1783", "2.1783 2.1783 0.0000"], "supercell_matrices": {"216 sites": [[-3, 0, 3], [-3, 0, -3], [-3, -6, -3]], "90 sites": [[1, 2, 4], [-1, 3, 1], [-4, -3, -2]]}}, "run_times": ["r²SCAN relaxation, force constants and local modes, in VASP, in the small cell (91 atoms): 8,325 s on 16 vCPUs (AMD EPYC).", "r²SCAN relaxation, force constants and local modes, in VASP, in the main cell (217 atoms): 14,924 s on 32 vCPUs (AMD EPYC).", "r²SCAN relaxation and displacements, in VASP, in the small cell (91 atoms): 554 s on 16 vCPUs (Intel Xeon).", "HSE06 relaxation and displacements, in VASP, in the small cell (91 atoms): 2,147 s on 16 vCPUs (Intel Xeon).", "PBEsol relaxation and displacements, in VASP, in the small cell (91 atoms): 381 s on 16 vCPUs (AMD EPYC).", "RPBE relaxation and displacements, in VASP, in the small cell (91 atoms): 414 s on 16 vCPUs (AMD EPYC).", "r²SCAN single point at another spin, in VASP, in the small cell (91 atoms): 119 s on 16 vCPUs (AMD EPYC)."]}